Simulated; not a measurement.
{"series": "The cleavage of fcc crystals on (1 1 1), with Hf on their sites, 1 in 4 cells", "what_changes": "the crystal", "about": "These values are gathered from the members' own records, and the series may have further members that aren't given here. A pair of members is compared in the methods that have both. The methods disagree on it if two put it in opposite orders, each by more than any stated margin, and it's otherwise too close to tell if one is within that margin. Signs are counted likewise. A percentage is null where the mean size is within the margin. Agreement between methods doesn't show that they're right.", "quantities": [{"quantity": "the change in the relaxed work of separation, in eV for each guest", "methods_and_checks": ["The work of separation is the energy to part the crystal at a cut, per unit area, and so is the sum of the two new faces' energies. The rigid one moves the two sides apart with no atom relaxed, and the traction is its slope with the opening. The relaxed work's change for each guest is the guest's energy on the new face less that in the crystal, which is the segregation energy in Rice and Wang's theory of embrittlement. A negative one weakens the crystal. The number of guests is fixed, as in a fast fracture, and every cell is neutral. r²SCAN relaxed a member in VASP 6.6.1 (a patched build), and any other functional is a single point on its structures, strained to its own lattice but for HSE06 and r²SCAN+rVV10. On the cases calculated so far, the main method missed its check against published measurements, most of them taken from abstracts or at second hand: against solutes' measured enthalpies of segregation to elements' surfaces, the sign was right in 63 of 69. The size was off by 85% (0.33 eV) at the median of 30, and typically 1.7 times the measured one, and the order was right in 87% of the pairs whose measurements differ by over 30%."], "members": [{"member": "Al", "r2SCAN": 0.28, "PBEsol": 0.41, "RPBE": 0.32, "r2SCAN+rVV10": 0.32}, {"member": "Cu", "r2SCAN": -0.51, "PBEsol": -0.47, "RPBE": -0.12, "r2SCAN+rVV10": -0.52}, {"member": "Rh", "note": "From either of two starts, a single point for PBEsol's value kept under half the moments of the state that it repeats, so it may be another magnetic state's. From either of two starts, a single point for RPBE's value kept under half the moments of the state that it repeats, so it may be another magnetic state's. r²SCAN gave the host's atoms at the faces moments of up to 0.5 μB, though the crystal isn't a magnet. It tends to overstate metals' magnetism.", "r2SCAN": 0.1, "PBEsol": -0.05, "RPBE": 0.14, "r2SCAN+rVV10": 0.06}, {"member": "Ir", "r2SCAN": -0.07, "PBEsol": -0.16, "RPBE": -0.04, "r2SCAN+rVV10": -0.12}], "agreement": {"margin": 0.03, "all methods": {"on_each_member's_sign": {"agree": 3, "disagree": 1}, "on_each_pair's_order": {"agree": 6, "disagree": 0}}, "PBEsol against r2SCAN": {"on_each_member's_sign": {"agree": 3, "disagree": 1}, "on_each_pair's_order": {"agree": 6, "disagree": 0}, "mean_difference": -0.0175, "mean_absolute_difference_as_percent_of_the_mean_size": 42.7, "mean_absolute_difference_in_changes_between_members_as_percent_of_their_mean_size": 38.2}, "RPBE against r2SCAN": {"on_each_member's_sign": {"agree": 4, "disagree": 0}, "on_each_pair's_order": {"agree": 6, "disagree": 0}, "mean_difference": 0.125, "mean_absolute_difference_as_percent_of_the_mean_size": 52.1, "mean_absolute_difference_in_changes_between_members_as_percent_of_their_mean_size": 42.5}, "r2SCAN+rVV10 against r2SCAN": {"on_each_member's_sign": {"agree": 4, "disagree": 0}, "on_each_pair's_order": {"agree": 6, "disagree": 0}, "mean_difference": -0.015, "mean_absolute_difference_as_percent_of_the_mean_size": 14.6, "mean_absolute_difference_in_changes_between_members_as_percent_of_their_mean_size": 11.8}}}, {"quantity": "the change in the peak of the rigid traction, in per cent", "methods_and_checks": ["The work of separation is the energy to part the crystal at a cut, per unit area, and so is the sum of the two new faces' energies. The rigid one moves the two sides apart with no atom relaxed, and the traction is its slope with the opening. The relaxed work's change for each guest is the guest's energy on the new face less that in the crystal, which is the segregation energy in Rice and Wang's theory of embrittlement. A negative one weakens the crystal. The number of guests is fixed, as in a fast fracture, and every cell is neutral. r²SCAN relaxed a member in VASP 6.6.1 (a patched build), and any other functional is a single point on its structures, strained to its own lattice but for HSE06 and r²SCAN+rVV10. On the cases calculated so far, the main method missed its check against published measurements, most of them taken from abstracts or at second hand: against solutes' measured enthalpies of segregation to elements' surfaces, the sign was right in 63 of 69. The size was off by 85% (0.33 eV) at the median of 30, and typically 1.7 times the measured one, and the order was right in 87% of the pairs whose measurements differ by over 30%."], "members": [{"member": "Al", "r2SCAN": 7.6, "PBEsol": 17.8, "RPBE": 14.6, "r2SCAN+rVV10": 8.4}, {"member": "Cu", "r2SCAN": -6.7, "PBEsol": -6.6, "RPBE": -2.5, "r2SCAN+rVV10": -6.1}, {"member": "Rh", "note": "From either of two starts, a single point for PBEsol's value kept under half the moments of the state that it repeats, so it may be another magnetic state's. From either of two starts, a single point for RPBE's value kept under half the moments of the state that it repeats, so it may be another magnetic state's. r²SCAN gave the host's atoms at the faces moments of up to 0.5 μB, though the crystal isn't a magnet. It tends to overstate metals' magnetism.", "r2SCAN": -2.2, "PBEsol": -4.7, "RPBE": -2.9, "r2SCAN+rVV10": -2.5}, {"member": "Ir", "r2SCAN": -3.3, "PBEsol": -4.6, "RPBE": -4.2, "r2SCAN+rVV10": -3.4}], "agreement": {"margin": 1.0, "all methods": {"on_each_member's_sign": {"agree": 4, "disagree": 0}, "on_each_pair's_order": {"agree": 3, "disagree": 1, "too_close_to_tell": 2}}, "PBEsol against r2SCAN": {"on_each_member's_sign": {"agree": 4, "disagree": 0}, "on_each_pair's_order": {"agree": 5, "disagree": 0, "too_close_to_tell": 1}, "mean_difference": 1.63, "mean_absolute_difference_as_percent_of_the_mean_size": 71.2, "mean_absolute_difference_in_changes_between_members_as_percent_of_their_mean_size": 89.8}, "RPBE against r2SCAN": {"on_each_member's_sign": {"agree": 4, "disagree": 0}, "on_each_pair's_order": {"agree": 4, "disagree": 1, "too_close_to_tell": 1}, "mean_difference": 2.4, "mean_absolute_difference_as_percent_of_the_mean_size": 64.6, "mean_absolute_difference_in_changes_between_members_as_percent_of_their_mean_size": 65.0}, "r2SCAN+rVV10 against r2SCAN": {"on_each_member's_sign": {"agree": 4, "disagree": 0}, "on_each_pair's_order": {"agree": 5, "disagree": 0, "too_close_to_tell": 1}, "mean_difference": 0.25, "mean_absolute_difference_as_percent_of_the_mean_size": 9.1, "mean_absolute_difference_in_changes_between_members_as_percent_of_their_mean_size": 9.1}}}]}